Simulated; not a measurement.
{"series": "The wires of Pt2Si (space group I4/mmm) along [100]", "what_changes": "the diameter, and with it the cross-section's shape and any surplus element", "about": "These values are gathered from the members' own records, and the series may have further members that aren't given here. A pair of members is compared in the methods that have both. The methods disagree on it if two put it in opposite orders, each by more than any stated margin, and it's otherwise too close to tell if one is within that margin. Signs are counted likewise. A percentage is null where the mean size is within the margin. Agreement between methods doesn't show that they're right.", "quantities": [{"quantity": "the ballistic conductance per area along [100], in 1/(fΩ m²)", "methods_and_checks": ["Plane-wave DFT in VASP, for perfect, free-standing cuts through the crystal, relaxed in r²SCAN in their shortest repeat, and scaled to each other method's lattice. PBEsol+SOC has spin–orbit coupling. Sizes are nominal. The ballistic conductance counts the open channels at 300 K, and isn't a resistivity. It hasn't been checked against measurements."], "members": [{"member": "0.45 nm, of Pt2Si2", "note": "In r²SCAN, RPBE and PBEsol+SOC it has a gap, so only thermal carriers conduct, and their number is very unsure, as these functionals usually underestimate gaps. The work function is then counted from within that gap.", "r²SCAN": 0.335, "PBEsol": 0.732, "RPBE": 0.0727, "PBEsol+SOC": 0.29}, {"member": "0.63 nm, of Pt5Si3", "note": "An atom moved by 0.9 Å from the ideal cut, so this has partly rebuilt itself, and may no longer have the named faces or the crystal's packing. In r²SCAN, PBEsol and RPBE it has a gap, so only thermal carriers conduct, and their number is very unsure, as these functionals usually underestimate gaps. The work function is then counted from within that gap. In PBEsol+SOC the conductance changes by over half within 0.1 eV of the chemical potential, so a small error in the levels would move it much.", "r²SCAN": 0.291, "PBEsol": 0.318, "RPBE": 0.304, "PBEsol+SOC": 0.257}, {"member": "0.77 nm, of Pt8Si4", "note": "In PBEsol and PBEsol+SOC the conductance changes by over half within 0.1 eV of the chemical potential, so a small error in the levels would move it much.", "r²SCAN": 0.334, "PBEsol": 0.441, "RPBE": 0.306, "PBEsol+SOC": 0.389}, {"member": "1.09 nm, of Pt16Si8", "r²SCAN": 0.66, "PBEsol": 0.69, "RPBE": 0.662, "PBEsol+SOC": 0.544}], "agreement": {"margin": 0.01, "all methods": {"on_each_member's_sign": {"agree": 4, "disagree": 0}, "on_each_pair's_order": {"agree": 2, "disagree": 3, "too_close_to_tell": 1}}, "PBEsol against r²SCAN": {"on_each_member's_sign": {"agree": 4, "disagree": 0}, "on_each_pair's_order": {"agree": 4, "disagree": 1, "too_close_to_tell": 1}, "mean_difference": 0.14, "mean_absolute_difference_as_percent_of_the_mean_size": 34.6, "mean_absolute_difference_in_changes_between_members_as_percent_of_their_mean_size": 107.1}, "RPBE against r²SCAN": {"on_each_member's_sign": {"agree": 4, "disagree": 0}, "on_each_pair's_order": {"agree": 3, "disagree": 1, "too_close_to_tell": 2}, "mean_difference": -0.0688, "mean_absolute_difference_as_percent_of_the_mean_size": 18.8, "mean_absolute_difference_in_changes_between_members_as_percent_of_their_mean_size": 77.2}, "PBEsol+SOC against r²SCAN": {"on_each_member's_sign": {"agree": 4, "disagree": 0}, "on_each_pair's_order": {"agree": 5, "disagree": 0, "too_close_to_tell": 1}, "mean_difference": -0.035, "mean_absolute_difference_as_percent_of_the_mean_size": 15.4, "mean_absolute_difference_in_changes_between_members_as_percent_of_their_mean_size": 47.3}}}, {"quantity": "the excess energy over the bulk and any surplus element, for the nominal surface, in J/m²", "methods_and_checks": ["Plane-wave DFT in VASP, for perfect, free-standing cuts through the crystal, relaxed in r²SCAN in their shortest repeat, and scaled to each other method's lattice. PBEsol+SOC has spin–orbit coupling. Sizes are nominal. The ballistic conductance counts the open channels at 300 K, and isn't a resistivity. It hasn't been checked against measurements."], "members": [{"member": "0.45 nm, of Pt2Si2", "note": "In r²SCAN, RPBE and PBEsol+SOC it has a gap, so only thermal carriers conduct, and their number is very unsure, as these functionals usually underestimate gaps. The work function is then counted from within that gap.", "r²SCAN": 1.47, "PBEsol": 1.55, "RPBE": 1.09}, {"member": "0.63 nm, of Pt5Si3", "note": "An atom moved by 0.9 Å from the ideal cut, so this has partly rebuilt itself, and may no longer have the named faces or the crystal's packing. In r²SCAN, PBEsol and RPBE it has a gap, so only thermal carriers conduct, and their number is very unsure, as these functionals usually underestimate gaps. The work function is then counted from within that gap. In PBEsol+SOC the conductance changes by over half within 0.1 eV of the chemical potential, so a small error in the levels would move it much.", "r²SCAN": 1.69, "PBEsol": 1.81, "RPBE": 1.28}, {"member": "0.77 nm, of Pt8Si4", "note": "In PBEsol and PBEsol+SOC the conductance changes by over half within 0.1 eV of the chemical potential, so a small error in the levels would move it much.", "r²SCAN": 1.98, "PBEsol": 2.12, "RPBE": 1.53}, {"member": "1.09 nm, of Pt16Si8", "r²SCAN": 1.71, "PBEsol": 1.83, "RPBE": 1.3}], "agreement": {"margin": 0.03, "all methods": {"on_each_member's_sign": {"agree": 4, "disagree": 0}, "on_each_pair's_order": {"agree": 5, "disagree": 0, "too_close_to_tell": 1}}, "PBEsol against r²SCAN": {"on_each_member's_sign": {"agree": 4, "disagree": 0}, "on_each_pair's_order": {"agree": 5, "disagree": 0, "too_close_to_tell": 1}, "mean_difference": 0.115, "mean_absolute_difference_as_percent_of_the_mean_size": 6.7, "mean_absolute_difference_in_changes_between_members_as_percent_of_their_mean_size": 11.6}, "RPBE against r²SCAN": {"on_each_member's_sign": {"agree": 4, "disagree": 0}, "on_each_pair's_order": {"agree": 5, "disagree": 0, "too_close_to_tell": 1}, "mean_difference": -0.412, "mean_absolute_difference_as_percent_of_the_mean_size": 24.1, "mean_absolute_difference_in_changes_between_members_as_percent_of_their_mean_size": 13.5}}}]}